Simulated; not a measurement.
{"series": "Adsorption of butyl compounds, BuX, on β-Si₃N₄(0001) with 6.0 NH₂ and 6.0 NH per nm²", "what_changes": "the head group X", "about": "These values are gathered from the members' own records, and the series may have further members that aren't given here. A pair of members is compared in the methods that have both. The methods disagree on it if two put it in opposite orders, each by more than any stated margin, and it's otherwise too close to tell if one is within that margin. Signs are counted likewise. A percentage is null where the mean size is within the margin. Agreement between methods doesn't show that they're right.", "quantities": [{"quantity": "adsorption energy, in eV", "methods_and_checks": ["Plane-wave PAW DFT, with one adsorbate in a periodic slab's cell. A learned potential proposed the poses, r²SCAN+rVV10 relaxed the best, and the other functionals took its lowest structure, which they relaxed again on metals and left as it was elsewhere, so another form may be lower in them. Each value is for the lowest structure found in which the adsorbate stays whole, counted from the clean slab and the free adsorbate, and is negative for binding. A member that reacted in every start, or in effect in its lowest structure, is missing. Reactions weren't searched for and no barrier was calculated, so a member with no remark on a lower product may be only metastable too. Members can also differ in their cell, as each one's coverage shows, and unlike surfaces in their slab's thickness and in how fully they're ended."], "members": [{"member": "BuNH2", "note": "0.7 per nm²; no bond to the surface; its class is unchecked against measurements", "r²SCAN+rVV10": -0.52, "rev-vdW-DF2": -0.44, "RPBE-D3": -0.53, "HSE06-D3": -0.52, "ωB97M-V": -0.54}, {"member": "BuOH", "note": "0.7 per nm²; hydrogen-bonded; its class is unchecked against measurements", "r²SCAN+rVV10": -0.71, "rev-vdW-DF2": -0.62, "RPBE-D3": -0.71, "HSE06-D3": -0.69, "ωB97M-V": -0.71}, {"member": "BuSH", "note": "0.7 per nm²; no bond to the surface; its class is unchecked against measurements", "r²SCAN+rVV10": -0.52, "rev-vdW-DF2": -0.46, "RPBE-D3": -0.54, "HSE06-D3": -0.56, "ωB97M-V": -0.55}], "agreement": {"margin": 0.05, "all methods": {"on_each_member's_sign": {"agree": 3, "disagree": 0}, "on_each_pair's_order": {"agree": 2, "disagree": 0, "too_close_to_tell": 1}}, "rev-vdW-DF2 against r²SCAN+rVV10": {"on_each_member's_sign": {"agree": 3, "disagree": 0}, "on_each_pair's_order": {"agree": 2, "disagree": 0, "too_close_to_tell": 1}, "mean_difference": 0.0767, "mean_absolute_difference_as_percent_of_the_mean_size": 13.1, "mean_absolute_difference_in_changes_between_members_as_percent_of_their_mean_size": 15.8}, "RPBE-D3 against r²SCAN+rVV10": {"on_each_member's_sign": {"agree": 3, "disagree": 0}, "on_each_pair's_order": {"agree": 2, "disagree": 0, "too_close_to_tell": 1}, "mean_difference": -0.01, "mean_absolute_difference_as_percent_of_the_mean_size": 1.7, "mean_absolute_difference_in_changes_between_members_as_percent_of_their_mean_size": 10.5}, "HSE06-D3 against r²SCAN+rVV10": {"on_each_member's_sign": {"agree": 3, "disagree": 0}, "on_each_pair's_order": {"agree": 2, "disagree": 0, "too_close_to_tell": 1}, "mean_difference": -0.00667, "mean_absolute_difference_as_percent_of_the_mean_size": 3.4, "mean_absolute_difference_in_changes_between_members_as_percent_of_their_mean_size": 31.6}, "ωB97M-V against r²SCAN+rVV10": {"on_each_member's_sign": {"agree": 3, "disagree": 0}, "on_each_pair's_order": {"agree": 2, "disagree": 0, "too_close_to_tell": 1}, "mean_difference": -0.0167, "mean_absolute_difference_as_percent_of_the_mean_size": 2.9, "mean_absolute_difference_in_changes_between_members_as_percent_of_their_mean_size": 15.8}}}]}